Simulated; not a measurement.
{"subject": "a clean grain boundary", "material": "Si (diamond)", "boundary": "Σ25 (430)[001] symmetric tilt boundary", "method": "Plane-wave PAW DFT in our DFT code, at 0 K, without vibrations or spin–orbit coupling. The cell is a periodic bicrystal of 112 atoms, with two equivalent boundaries about 15 Å apart. r²SCAN relaxed its atoms (to 0.01 eV/Å, from a shaken start in place of the program's test for saddles) and its third vector, with the other two held at r²SCAN's bulk lattice. The boundary's energy is the bicrystal's excess over the perfect crystal, on the same k-points in the plane. The work of separation is the energy to part one boundary into two faces in the same repeat, so it has no plastic work and no larger reconstruction. The faces are as the cut leaves them, and may keep part of the boundary. r²SCAN relaxed the faces on a coarser mesh, and their energy is on the bicrystal's. The values in HSE06 and PBEsol are single points on r²SCAN's structures, scaled evenly to each method's own bulk volume. The bicrystal's mesh has 7 k-points (5 in HSE06), a Gaussian smearing of 0.01 eV is extrapolated to none, and the smooth cutoff's middle is 450 eV in r²SCAN, 300 eV in HSE06 and 450 eV in PBEsol. The search for lower electronic states was on for these energies.", "search": "Potentials only proposed the structures. 1,190 trials, many with annealing, varied the grains' slide and the boundary's number of atoms, in repeats of up to 2 coincidence cells. Most ran on Tersoff's and Kumagai's potentials for silicon, scaled to this lattice, and the learned potential PET-MAD ranked the best. The first two searches, which were independent, ended on the same energy. r²SCAN relaxed 3 candidates, and this is the lowest that ended soundly, or the simplest within 0.003 J/m² plus 0.7% of it. The cut is the weakest that the potential found among 94 flat and wavy ones, with the two weakest compared in r²SCAN.", "lab_check": "Our energies of semiconductors' boundaries have no lab check, as we found no usable measurement in Si or Ge.", "our_tests": "These are of samples from all our crystals. Of 62 boundaries searched again, about three times as long and from other seeds, 4 fell by 3 to 5% in energy and no other by over 1%. In 30, grains 1.7 times as thick changed the energy by 1.3% on average (at most 6.5%), and the excess volume by 0.03 Å (10% of its mean). Relaxing 13 again, with no symmetry and the program's own tolerances and test for saddles, left 12 within 0.5%, while one grain of the other transformed. On six, VASP's r²SCAN was within 3% of our DFT code's in the work of separation, and in the energy within 4%, or 0.003 J/m² for a twin of 0.02.", "doubts": ["Its work of separation is an upper bound, as a larger repeat or a further search may find a weaker cut.", "Some of these results are doubtful; see the notes after them."], "geometry": {"relation": "The upper grain is the lower one turned by 180° about the boundary's normal.", "disorientation_deg": 16.3, "lower_grain's_directions": {"x": "[001]", "y": "[3-40]"}, "r²SCAN_lattice_constants_A": [5.444, 5.444, 5.444], "in_series": ["symmetric tilt about [001], at 73.7° (the tilt angle, which is 0° on (100))"]}, "boundary_energy_J_m2": {"r²SCAN": 0.67, "HSE06": 0.666, "PBEsol": 0.576}, "work_of_separation_J_m2": {"r²SCAN": 2.69, "HSE06": 2.7, "PBEsol": 2.55}, "agreement": "The methods agree on the sign of the boundary's energy, and span 14% of r²SCAN's value. The methods agree on the sign of the work of separation, and span 6% of r²SCAN's value.", "r²SCAN_plain_faces": {"about": "r²SCAN relaxed the perfect crystal's slab, 14 Å thick or more and in its smallest repeat, at the flat cut on this plane that the potential found weakest. Where the grains' planes differ, it's the mean of their two slabs. The work to those faces is the work of that cleaving less the boundary's energy.", "work_of_cleaving_the_perfect_crystal_J_m2": 3.39, "work_of_separation_to_those_faces_J_m2": 2.72}, "r²SCAN_form": {"about": "A bond joins atoms within 2.95 Å. An atom is disturbed if its nearest shells, of twelve or more atoms, lie, as a root mean square, over a tenth of the shortest bond from their places in either grain. A hole's radius is the distance from its middle to the nearest nucleus. Counts are for one boundary.", "excess_volume_A3_per_A2": -0.02, "repeat_in_coincidence_cells": 1, "repeat's_area_A2": 74.1, "the_boundary's_plane_is": "no mirror or glide plane", "disturbed_atoms_per_nm2": 28.3, "net_bonds_missing_per_nm2": 0.0, "bonds_cut_in_separation_per_nm2": 10.8, "shortest_distances_A": {"bicrystal": {"Si–Si": 2.29}, "bulk": {"Si–Si": 2.36}}, "roomiest_hole's_radius_A": {"bicrystal": 2.54, "bulk": 2.36}}, "r²SCAN_sites": {"about": "The 12 most disturbed of the boundary's unlike sites, and then the bulk's.", "columns": ["element", "height_over_the_boundary_A", "in_each_repeat", "bonds", "shortest_bond_A", "mean_bond_A", "voronoi_volume_A3"], "rows": [["Si", 0.0, 1, 4, 2.31, 2.35, 20.0], ["Si", 0.74, 2, 4, 2.29, 2.32, 19.2], ["Si", 1.9, 2, 4, 2.31, 2.36, 20.3], ["Si", 1.18, 2, 4, 2.37, 2.45, 23.0], ["Si", 0.94, 2, 4, 2.29, 2.3, 18.6], ["Si", 2.51, 2, 4, 2.29, 2.33, 19.0], ["Si", 1.01, 2, 4, 2.37, 2.41, 21.6], ["Si", 0.96, 2, 4, 2.31, 2.33, 19.4], ["Si", 0.98, 2, 4, 2.34, 2.36, 20.2], ["Si", 3.75, 2, 4, 2.37, 2.38, 20.5], ["Si", 3.24, 2, 4, 2.35, 2.4, 20.9], ["Si", 4.32, 2, 4, 2.29, 2.34, 19.6], ["Si", "bulk", null, 4, 2.36, 2.36, 20.2]]}, "band_edges_eV": {"about": "The bicrystal's levels are of its sampled k-points alone, which can miss their extremes by tenths of an eV, and a level within about 0.05 eV of an edge can't be told from it. The grains' edges are the perfect crystal's, aligned by the potentials at the atoms in their middles, and where the grains differ, the edge nearer to midgap is taken, and their offset alone narrows the cell's gap. A level beyond its edge, or a gap wider than the crystal's, comes from that sampling or the thin grains, and means only that no level was found in the gap there.", "r²SCAN": {"gap": 0.72, "the_perfect_crystal's_gap": 0.77, "highest_filled_level_over_the_valence_edge": 0.12, "lowest_empty_level_over_the_conduction_edge": 0.06}, "HSE06": {"gap": 1.09, "the_perfect_crystal's_gap": 1.14, "highest_filled_level_over_the_valence_edge": 0.13, "lowest_empty_level_over_the_conduction_edge": 0.08}, "PBEsol": {"gap": 0.43, "the_perfect_crystal's_gap": 0.47, "highest_filled_level_over_the_valence_edge": 0.11, "lowest_empty_level_over_the_conduction_edge": 0.08}}, "r²SCAN_other_forms": [{"repeat_in_coincidence_cells": 2, "boundary_energy_J_m2": 0.683, "excess_volume_A3_per_A2": 0.02}, {"repeat_in_coincidence_cells": 1, "boundary_energy_J_m2": 0.735, "excess_volume_A3_per_A2": 0.02}], "r²SCAN_structure": {"about": "The relaxed bicrystal, in Cartesian Å. One boundary lies at z = 15.23, and the other at about 0.", "cell": [[5.444, 0.0, 0.0], [-2.722, 13.611, 0.0], [0.0, 0.0, 30.454]], "atoms": ["Si 0.00 1.72 0.00", "Si 3.61 3.05 0.74", "Si -0.65 5.00 0.94", "Si 3.40 6.83 0.96", "Si -0.65 8.71 0.98", "Si -2.02 10.64 1.01", "Si -0.54 12.52 1.18", "Si 0.91 0.78 1.90", "Si 2.20 2.66 2.51", "Si 0.83 4.60 2.69", "Si 2.10 6.56 2.86", "Si 0.73 8.48 2.92", "Si 2.16 10.37 3.04", "Si 0.77 12.25 3.24", "Si 4.88 0.50 3.75", "Si 3.58 2.40 4.32", "Si -0.56 4.35 4.54", "Si 3.52 6.28 4.70", "Si -0.58 8.21 4.85", "Si -1.96 10.11 5.01", "Si -0.56 12.00 5.23", "Si 0.79 0.24 5.68", "Si 2.15 2.13 6.15", "Si 0.82 4.06 6.41", "Si 2.16 5.99 6.59", "Si 0.80 7.91 6.74", "Si 2.15 9.83 6.94", "Si 0.78 11.74 7.18", "Si 4.88 0.00 7.61", "Si 3.51 1.87 8.05", "Si -0.57 3.78 8.29", "Si 3.53 5.70 8.48", "Si -0.56 7.62 8.64", "Si -1.90 9.55 8.82", "Si -0.57 11.48 9.08", "Si -1.93 13.37 9.55", "Si 2.16 1.62 9.99", "Si 0.77 3.50 10.22", "Si 2.14 5.40 10.37", "Si 0.80 7.33 10.53", "Si 2.16 9.26 10.69", "Si 0.86 11.21 10.91", "Si 2.16 13.12 11.48", "Si 3.49 1.36 11.99", "Si -0.56 3.24 12.18", "Si 3.45 5.13 12.31", "Si -0.63 7.05 12.37", "Si 3.55 9.01 12.53", "Si -0.52 10.95 12.72", "Si -1.81 12.83 13.32", "Si 2.19 1.09 14.05", "Si 0.70 2.97 14.21", "Si 2.07 4.90 14.24", "Si 0.68 6.78 14.27", "Si 2.07 8.61 14.29", "Si 0.89 10.56 14.49", "Si 2.72 11.89 15.23", "Si -0.89 10.56 15.96", "Si 3.37 8.61 16.17", "Si -0.68 6.78 16.19", "Si 3.38 4.90 16.21", "Si 4.74 2.97 16.24", "Si 3.26 1.09 16.40", "Si 1.81 12.83 17.13", "Si 0.52 10.95 17.74", "Si 1.89 9.01 17.92", "Si 0.63 7.05 18.08", "Si 1.99 5.13 18.14", "Si 0.56 3.24 18.27", "Si 1.96 1.36 18.47", "Si -2.16 13.12 18.97", "Si -0.86 11.21 19.55", "Si 3.28 9.26 19.77", "Si -0.80 7.33 19.93", "Si 3.30 5.40 20.08", "Si 4.68 3.50 20.23", "Si 3.28 1.62 20.46", "Si 1.93 13.37 20.91", "Si 0.57 11.48 21.37", "Si 1.90 9.55 21.63", "Si 0.56 7.62 21.82", "Si 1.92 5.70 21.97", "Si 0.57 3.78 22.17", "Si 1.94 1.87 22.40", "Si 0.57 0.00 22.84", "Si -0.78 11.74 23.28", "Si 3.29 9.83 23.52", "Si -0.80 7.91 23.71", "Si 3.28 5.99 23.86", "Si 4.63 4.06 24.05", "Si 3.30 2.13 24.31", "Si 4.66 0.24 24.77", "Si 0.56 12.00 25.22", "Si 1.96 10.11 25.45", "Si 0.58 8.21 25.60", "Si 1.92 6.28 25.75", "Si 0.56 4.35 25.91", "Si 1.86 2.40 26.13", "Si 0.56 0.50 26.71", "Si -0.77 12.25 27.21", "Si 3.29 10.37 27.41", "Si -0.73 8.48 27.54", "Si 3.35 6.56 27.60", "Si -0.83 4.60 27.76", "Si 3.24 2.66 27.94", "Si 4.53 0.78 28.55", "Si 0.54 12.52 29.28", "Si 2.02 10.64 29.44", "Si 0.65 8.71 29.47", "Si 2.04 6.83 29.49", "Si 0.65 5.00 29.51", "Si 1.83 3.05 29.72"]}, "notes_on_the_results": {"doubts": ["The grains are distorted even in their middles (an atom's neighbours lie up to 0.15 Å from their places), so the two boundaries interact. ", "Its other forms may differ from it only in their grains' thickness."]}, "run_times": ["search for the boundary's low forms, on Tersoff's potential for silicon (in LAMMPS) and the learned potential PET-MAD: 1,196 s on 16 vCPUs (AMD EPYC).", "search for the boundary's low forms, on Kumagai's potential for silicon (in LAMMPS) and the learned potential PET-MAD: 686 s on 16 vCPUs (Intel Xeon).", "r²SCAN relaxation of the bulk, in our DFT code (2 atoms): 4 s on 16 vCPUs (AMD EPYC).", "r²SCAN relaxation of one form of the boundary, with single points of it and of the perfect crystal, in our DFT code, 2 runs (108 to 112 atoms): 50 to 144 s each on 16 vCPUs (AMD EPYC, Intel Xeon).", "r²SCAN relaxation of one form of the boundary, with single points of it and of the perfect crystal, in our DFT code (224 atoms): 65 s on 32 vCPUs (AMD EPYC).", "r²SCAN single points of the bicrystal and the perfect crystal, in our DFT code, 2 runs (108 to 112 atoms): 145 to 294 s each on 16 vCPUs (AMD EPYC, Intel Xeon).", "search for the weakest cut, on the learned potential PET-MAD (112 atoms): 122 s on 16 vCPUs (AMD EPYC).", "r²SCAN relaxation and single point of the cleaved cell, in our DFT code, 3 runs (52 to 112 atoms): 108 to 247 s each on 16 vCPUs (AMD EPYC, Intel Xeon).", "HSE06 relaxation of the bulk, in our DFT code (2 atoms): 17 s on 16 vCPUs (AMD EPYC).", "HSE06 single points of the bicrystal and the perfect crystal, in our DFT code (112 atoms): 26 s on one H100.", "HSE06 single point of the cleaved cell, in our DFT code (112 atoms): 22 s on one H100.", "PBEsol relaxation of the bulk, in our DFT code (2 atoms): 4 s on 16 vCPUs (AMD EPYC).", "PBEsol single points of the bicrystal and the perfect crystal, in our DFT code (112 atoms): 293 s on 16 vCPUs (Intel Xeon).", "PBEsol single point of the cleaved cell, in our DFT code (112 atoms): 215 s on 16 vCPUs (AMD EPYC 9755).", "r²SCAN single points of the bicrystal and the perfect crystal, in our DFT code (224 atoms): 249 s on 32 vCPUs (AMD EPYC 9755).", "search for the perfect crystal's weakest flat cut, on the learned potential PET-MAD (52 atoms): 53 s on 8 vCPUs (AMD EPYC)."]}